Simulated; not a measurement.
{"property": "segregation of a dopant, solute or vacancy to a planar fault", "host": "AlP", "host_structure": "zinc-blende", "fault": "intrinsic stacking fault on (1 1 1)", "guest": "Te on a site of P, at a charge of +1", "series": ["Guests on sites of P at the intrinsic stacking fault on (1 1 1) in zinc-blende AlP"], "definition": "A segregation energy is that of the cell with the guest at a site, less that with it at the reference, 12.2 Å from the fault's middle. A negative one means that the fault binds the guest. The cell has a uniform background of opposite charge, and no free carriers. The record is for this charge alone, which needn't be the stable one. The fault is polar: in r²SCAN an electron's potential energy steps by +0.069 eV across it, as the height rises towards the cation face. So a positive guest lies 0.069 eV higher anywhere below the fault, until free carriers screen the step. Its energies are shifted to count from the crystal on the other side, with the repeated cell's own field taken out. Every method takes r²SCAN's step, so they agree more than they otherwise would. ", "method": "r²SCAN in VASP 6.6.1, with plane waves and PAW, in a fixed periodic cell of 192 sites, in which the faults lie 25 Å apart and the guest 13.4 Å from its images. The learned potential PET-MAD, which knows no charge, relaxed 24 starts, with the guest or its neighbours pushed off each site. r²SCAN relaxed every atom, from each ideal site, shaken and without symmetry. It took the PAW files P, Al and Te_GW, and our own optimiser moved the atoms. Any Bader charges are critic2's, on VASP's grid, and any moments are within the PAW spheres. The plane waves had a cutoff of 350 eV, with Gaussian smearing of 0.01 eV, and energies are taken to zero width. The k-mesh was 2×2×1, shifted off Γ. Each final structure was run with and without spin, unless it had closed shells and a gap of over 0.4 eV, and the lower state kept. HSE06 and PBEsol repeated the main sites as single points on r²SCAN's structures, at 350 and 350 eV. The structures were scaled by 1.000 for PBEsol, which brings the pure host to that functional's own volume. HSE06 began from r²SCAN's spin, at the one k-point (¼, ¼, ¼) and with a coarser grid for the orbitals, and its energies add r²SCAN's change from those to its own mesh and grid. There is no spin–orbit coupling, and no vibration or temperature. Neighbours are listed out to 2.89 Å, or to 1.22 times the nearest one's distance if that is more. The clean fault's and the perfect crystal's values are from smaller cells, with their own meshes and cutoffs. VASP's warning BRMIX is harmless where it comes from starting a charged cell with neutral atoms' densities.", "known_errors": "No segregation energy has been checked against a measurement. Wider or longer cells moved ten guests' energies by 0.003 eV (3%) on average, and at most by 0.019. A search with about three times the starts, and harder shakes, changed one of 32 cases drawn at random by over 0.01 eV: an interstitial H, by 0.08. None of those guests had a lone pair. Any checks and tests that are quoted were made in another program, our DFT code, on like cells. On 33 cases in semiconductors, the two programs' segregation energies differed on average by 0.005 eV (2%) in r²SCAN and 0.004 (2%) in HSE06, and at most by 0.04 of 1.5 eV.", "segregation_energy_on_the_site_nearest_the_fault's_middle_eV": {"r2SCAN": 0.03, "HSE06": 0.038, "PBEsol": 0.037}, "agreement": "The methods agree on the sign. They span 0.008, or 23% of their mean size.", "lowest_site_near_the_fault": {"height_ang": 5.93, "segregation_energy_eV": {"r2SCAN": -0.012, "HSE06": -0.014, "PBEsol": -0.013}}, "sites": [{"height_ang": -0.4, "segregation_energy_eV": {"r2SCAN": 0.03, "HSE06": 0.038, "PBEsol": 0.037}, "r2SCAN": {"without_the_guest": {"stacking": "hexagonal", "neighbours_ang": "3 Al at 2.371, 1 Al at 2.377"}, "neighbours_ang": "4 Al at 2.654", "move_off_the_site_ang": 0.01, "bader_charge_e": -1.4, "gap_on_a_mesh_that_misses_the_band_edges_eV": 2.24}}, {"height_ang": 2.77, "segregation_energy_eV": {"r2SCAN": -0.007, "HSE06": -0.004, "PBEsol": -0.003}, "r2SCAN": {"without_the_guest": {"stacking": "hexagonal", "neighbours_ang": "3 Al at 2.369, 1 Al at 2.377"}, "neighbours_ang": "3 Al at 2.648, 1 Al at 2.663", "move_off_the_site_ang": 0.01, "bader_charge_e": -1.4, "gap_on_a_mesh_that_misses_the_band_edges_eV": 2.23}}, {"height_ang": -3.57, "segregation_energy_eV": {"r2SCAN": 0.062}, "r2SCAN": {"without_the_guest": {"stacking": "cubic", "neighbours_ang": "4 Al at 2.371"}, "neighbours_ang": "4 Al at 2.651", "move_off_the_site_ang": 0.01, "bader_charge_e": -1.4, "gap_on_a_mesh_that_misses_the_band_edges_eV": 2.14}}, {"height_ang": 5.93, "segregation_energy_eV": {"r2SCAN": -0.012, "HSE06": -0.014, "PBEsol": -0.013}, "r2SCAN": {"without_the_guest": {"stacking": "cubic", "neighbours_ang": "4 Al at 2.369"}, "neighbours_ang": "3 Al at 2.647, 1 Al at 2.658", "move_off_the_site_ang": 0.01, "bader_charge_e": -1.4, "gap_on_a_mesh_that_misses_the_band_edges_eV": 2.15}}, {"height_ang": -9.89, "segregation_energy_eV": {"r2SCAN": 0.069}, "r2SCAN": {"without_the_guest": {"stacking": "cubic", "neighbours_ang": "4 Al at 2.369"}, "neighbours_ang": "4 Al at 2.648", "move_off_the_site_ang": 0.0, "bader_charge_e": -1.4, "gap_on_a_mesh_that_misses_the_band_edges_eV": 2.03}}, {"height_ang": 12.25, "role": "the reference", "stands_at_eV": 0.0, "r2SCAN": {"without_the_guest": {"stacking": "cubic", "neighbours_ang": "4 Al at 2.369"}, "neighbours_ang": "4 Al at 2.649", "move_off_the_site_ang": 0.0, "bader_charge_e": -1.4, "gap_on_a_mesh_that_misses_the_band_edges_eV": 2.03}}], "clean_fault_r2SCAN": {"energy_mJ_per_m2": 22.9, "expansion_along_the_normal_ang": 0.022, "volume_for_each_site_ang3": 20.5}, "perfect_crystal_r2SCAN": {"space_group": "F-43m (216)", "unstrained_cell_to_which_the_indices_refer": {"a_ang": 5.472, "b_ang": 5.472, "c_ang": 5.472, "alpha": 90.0, "beta": 90.0, "gamma": 90.0}, "bulk_modulus_at_fixed_shape_and_sites_GPa": 91, "unstrained_gap_on_its_own_denser_mesh_eV": 1.92}, "structures_r2SCAN": {"about": "The atoms are those nearest the guest, in Å from it, with z along the fault's normal.", "cell_ang": [[11.608, -6.702, 0.0], [0.0, 13.404, 0.0], [0.0, 0.0, 25.297]], "at_a_height_of_-0.4_ang": ["Te 0.000 0.000 0.000", "Al 2.160 1.247 0.902", "Al 0.001 -2.495 0.903", "Al -2.161 1.248 0.903", "Al 0.000 0.000 -2.656", "P 1.951 3.397 0.006", "P -1.965 -3.388 0.006", "P -3.917 -0.008 0.006", "P -1.952 3.396 0.006", "P 3.918 -0.008 0.006", "P 1.965 -3.389 0.006", "P 1.968 1.136 -3.205", "P 0.000 -2.273 -3.205", "P -1.969 1.137 -3.205", "P 1.957 1.130 3.232", "P 0.000 -2.260 3.233", "P -1.956 1.130 3.233", "Al 0.001 0.000 3.972"], "at_the_reference": ["Te 0.000 0.000 0.000", "Al 0.001 2.495 0.889", "Al 2.161 -1.247 0.889", "Al -2.160 -1.248 0.890", "Al 0.001 0.000 -2.652", "P -3.915 0.008 -0.007", "P -1.964 3.388 -0.007", "P 1.966 3.388 -0.007", "P 3.917 0.008 -0.007", "P -1.951 -3.396 -0.007", "P 1.952 -3.396 -0.007", "P 0.000 -2.272 -3.198", "P 1.969 1.136 -3.199", "P -1.967 1.136 -3.200", "P -1.951 -1.127 3.214", "P 0.001 2.255 3.214", "P 1.954 -1.127 3.213"]}, "run_times": ["r²SCAN relaxation of the perfect crystal, in VASP (2 atoms): 87 s on 16 vCPUs (Intel Xeon).", "r²SCAN relaxation of a fault, with single points of it and of the perfect crystal, in VASP, 2 runs (16 to 28 atoms): 332 to 987 s each on 32 vCPUs (AMD EPYC, Intel Xeon).", "a search of a guest's sites and forms on the learned potential PET-MAD (192 atoms): 121 s on 16 vCPUs (AMD EPYC).", "r²SCAN runs of the wide cell without a guest, in VASP, 2 runs (192 atoms): 455 to 2,170 s each on 32 vCPUs (AMD EPYC).", "r²SCAN relaxation and single point of a guest at one site, in VASP, 6 runs (192 atoms): 1,341 to 2,951 s each on 32 vCPUs (AMD EPYC, Intel Xeon).", "HSE06 single points on r²SCAN's structures, in VASP, 4 runs (192 atoms): 1,105 to 1,570 s each on 32 vCPUs (AMD EPYC, Intel Xeon).", "PBEsol search for the perfect crystal's volume, in VASP (2 atoms): 7 s on 16 vCPUs (Intel Xeon).", "PBEsol single points on r²SCAN's structures, in VASP, 4 runs (192 atoms): 266 to 359 s each on 32 vCPUs (AMD EPYC, Intel Xeon)."]}